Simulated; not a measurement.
{"material": "I4/mmm Hf₃Te₂(001) on P4₂/nmc HfO₂(001)", "family": "metals on semiconductors and insulators", "design": {"substrate": "HfO2 P4_2/nmc", "film": "Hf3Te2", "fit": 1}, "method": "One abrupt interface between two stoichiometric slabs in vacuum, at 0 K, with the film strained to the substrate. Each crystal was relaxed beforehand in r²SCAN+rVV10 in VASP. The learned potential PET-MAD ranked its faces and endings, and with D3 chose the arrangement, and but for a ferromagnet set the film's thinning and inner displacements and each slab's far face, which DFT holds as they are. r²SCAN+rVV10 in our DFT code (PAW, 480 eV, dipole correction) relaxed up to 6 Å on each side of the interface, and the same atoms of each slab alone, for up to three pairs of endings. The values are those of the pair with the highest work of separation less what its two cuts cost in the potential. Band edges are those of the unstrained bulk crystals in HSE06, plus any spin–orbit shift from r²SCAN in VASP, lined up by the atoms' potentials in each slab's middle, and followed to the interface along any field there.", "check_against_measurements": {"summary": "The barriers were compared with published measurements on 249 pairs, whatever face was measured and with a pair's two barriers related by its measured gap, and were 0.45 eV off for electrons and 0.53 for holes (root mean square), with the largest misses on wide gaps. Their differences between two substrates under one metal beat predicting none, though for electrons only narrowly without the gaps of over 5 eV, but those between two metals on one substrate didn't: they were 0.44 eV off against 0.38, though 70% of those measured at 0.2 eV or more had the right sign. The works were compared with those of 62 pairs, mostly from liquid drops on ceramics or glass and then raised by 28% (the median by which the solid metals' calculated surface energies exceed their liquids' measured surface tensions), and were 0.76 J/m² too high on average, most of all on nitrides, SiC and diamond, and their differences were worse than predicting none (1.04 against 0.54 J/m²). The dipole is unchecked. Where two metals' barriers were calculated to differ by 0.65 eV or more, the measured difference was typically a third of that, so a ranking of metals is the calculation's, and may not hold in real contacts. The 25 electron barriers that were calculated at 0.6 eV or less, with 1.5 eV or more for holes, were 0.5 eV too low on average. About a fifth of the library was added after this comparison: most of its magnets, ordered alloys and semimetals, every crystal of over 24 atoms, and those with Pr, Nd or a noble gas. Eleven electron barriers with those metals, seven of them Cr's, were then 0.77 eV off, or 0.43 without Cr on BN, which was 2.2 eV too low. Three more were stopped unfinished.", "properties": {"electron barrier": {"bar": "missed, with an error in a change of substrate of 0.63 eV, against a bar of 0.40 and 1.31 for predicting no change", "least_change_taken_as_resolved": "0.65 eV"}, "hole barrier": {"bar": "missed, with an error in a change of substrate of 0.80 eV, against a bar of 0.40 and 1.71 for predicting no change", "least_change_taken_as_resolved": "0.8 eV"}}, "failed": {"a barrier's change between two metals on one substrate": "an error of 0.44 eV, against a bar of 0.40 and 0.38 for predicting no change", "work of separation": "an error in a change of 1.04 J/m², against a bar of 0.45 and 0.54 for predicting no change"}}, "warnings": ["Nothing tests whether the two crystals would react, or whether this interface could be grown. Other faces, endings or oxygen contents can give very different values."], "caution": "Some of these results are doubtful; see the notes after them.", "substrate": {"formula": "HfO2", "space_group": "P4_2/nmc", "lattice_lengths_A": [3.564, 3.564, 5.152], "face": "(001)", "cells_in_the_ending": 1, "outer_planes_before_relaxing": "O, Hf at 1.0 Å, O at 2.1 Å, O at 2.6 Å", "hse06_gap_eV": 6.3, "spin_orbit_coupling_included": true, "bare_ionisation_energy_eV": 9.08, "bare_electron_affinity_eV": 2.78}, "film": {"formula": "Hf3Te2", "space_group": "I4/mmm", "lattice_lengths_A": [3.68, 3.68, 18.276], "face": "(001)", "cells_in_the_ending": 1, "outer_planes_before_relaxing": "Te, Hf at 1.3 Å", "bare_work_function_eV": 4.02}, "fit": "1 cell of Hf₃Te₂(001) on 1 of HfO₂(001), with [100] along [100], in 12.7 Å² and 31 atoms; the film is strained by −3.1% and −3.1% in the plane and +2.1% along its normal", "values": {"electron_barrier_eV": 2.1, "hole_barrier_eV": 4.21, "work_of_separation_J_per_m2": 0.52, "shortest_distance_across_A": 3.45, "interface_dipole_eV": -0.85}, "standard_errors": {}, "definitions": {"electron_barrier_eV": "The substrate's conduction edge less the Fermi level.", "hole_barrier_eV": "The Fermi level less the substrate's valence edge.", "work_of_separation_J_per_m2": "The energy to part the interface into two relaxed slabs, with the film still strained.", "shortest_distance_across_A": "The shortest distance between an atom of the substrate and one of the film.", "interface_dipole_eV": "How far joining raises the film's levels against the substrate's, from where a common vacuum level puts them."}, "search": ["the learned potential PET-MAD, with D3's dispersion, relaxed 32 placings, and has a work of separation of 0.64 J/m² for this one", "HfO₂ ends, before relaxing and in one cell of its face, in O, Hf at 1.0 Å, O at 2.1 Å, O at 2.6 Å", "Hf₃Te₂ ends, before relaxing and in one cell of its face, in Te, Hf at 1.3 Å"], "other_endings": [], "bonding": "shortest distance across 3.45 Å (Te–O, the film's atom first); contacts within 1.17 times their covalent radii and 0.7 Å of both atoms' shortest: none", "structure": {"cell_A": [[3.564, 0.0, 0.0], [0.0, 3.564, 0.0], [0.0, 0.0, 50.4]], "symbols": "O Hf O O Hf O O Hf O O Hf O O Hf O O Hf O O Hf O Te Hf Hf Hf Te Te Hf Hf Hf Te", "substrate_atoms": 21, "positions_from_the_learned_potential_A": [[1.76, 0.01, 7.65], [1.76, 1.79, 8.59], [3.54, 1.79, 9.52], [1.76, 0.01, 10.25], [3.54, 0.0, 11.23], [3.56, 1.78, 12.23], [1.78, 0.0, 12.82], [1.78, 1.78, 13.84], [0.0, 1.78, 14.88], [1.78, 0.0, 15.38], [0.0, 0.0, 16.41], [0.0, 1.78, 17.45], [1.78, 0.0, 17.95], [1.78, 1.78, 18.99], [0.0, 1.77, 20.03], [1.77, 3.55, 20.6], [3.56, 0.0, 21.58], [3.39, 1.78, 22.58], [1.6, 0.0, 23.3], [1.73, 1.78, 24.21], [3.49, 1.79, 25.18], [3.49, 1.8, 42.75], [1.7, 0.02, 41.4], [3.49, 1.8, 39.68], [1.7, 0.02, 37.94], [3.49, 1.8, 36.58], [1.7, 0.02, 33.47], [3.49, 1.8, 32.12], [1.71, 0.02, 30.38], [3.49, 1.79, 28.64], [1.71, 0.01, 27.31]], "relaxed_positions_A": [[1.76, 0.01, 7.65], [1.76, 1.79, 8.59], [3.54, 1.79, 9.52], [1.76, 0.01, 10.25], [3.54, 0.0, 11.23], [3.56, 1.78, 12.23], [1.78, 0.0, 12.82], [1.78, 1.78, 13.84], [0.0, 1.78, 14.88], [1.78, 0.0, 15.38], [0.0, 0.0, 16.41], [0.0, 1.78, 17.45], [1.78, 0.0, 17.95], [1.78, 1.78, 18.99], [-0.0, 1.78, 20.0], [1.77, 3.57, 20.59], [3.56, 0.0, 21.59], [3.46, 1.78, 22.56], [1.67, 0.0, 23.29], [1.72, 1.78, 24.22], [3.49, 1.78, 25.15], [3.49, 1.79, 43.01], [1.7, 0.0, 41.65], [3.49, 1.79, 39.93], [1.7, 0.0, 38.19], [3.48, 1.79, 36.84], [1.7, 0.0, 33.72], [3.48, 1.79, 32.37], [1.7, 0.0, 30.61], [3.48, 1.79, 28.85], [1.7, 0.0, 27.51]], "largest_force_eV_per_A": 0.019}, "notes_on_the_results": {"known_limit": "Against measurements of liquid metals on crystals with a gap, this method's works of separation did worse than predicting no change. They are those of ideal, clean faces, and can be many times the measured ones, above all on diamond, SiC and nitrides. "}, "run_times": ["structure search with the learned potential PET-MAD and D3 (31 atoms): 102 s on 16 vCPUs (AMD EPYC).", "r²SCAN+rVV10 potentials and edges of a bulk crystal in our DFT code (6 atoms): 4 s on 16 vCPUs (AMD EPYC).", "HSE06 band edges of a bulk crystal in our DFT code (6 atoms): 7 s on 16 vCPUs (AMD EPYC).", "r²SCAN+rVV10 relaxation of a slab in our DFT code, 3 runs (10 to 31 atoms): 28 to 174 s each on 16 vCPUs (AMD EPYC, Intel Xeon).", "r²SCAN+rVV10 single point of a slab in our DFT code, 3 runs (10 to 31 atoms): 12 to 60 s each on 16 vCPUs (AMD EPYC)."]}